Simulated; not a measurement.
{"material": "amorphous Si₄₄Al₄₀Ta₁₆ oxide", "family": "silicate, aluminate and oxynitride glasses", "design": {"Al": 40, "Mg": 0, "Sr": 0, "La": 0, "Y": 0, "Sc": 0, "Ta": 16, "Ti": 0, "nitrogen": 0}, "nominal_atomic_percent": {"Si": 15.28, "Al": 13.89, "Ta": 5.56, "O": 65.28}, "method": "One small cell of this glass, which a learned potential quenched from the melt. r²SCAN in the DFT code relaxed the atoms without spin, in a cell whose volume the potential had set, and HSE06 was run on the result. A gap lies between a cell's highest filled and lowest empty levels at Γ, so tail and defect states count. The formation energy is from the elements' crystals and O₂ and N₂ molecules, with no correction. The quench is many orders of magnitude faster than any real melt's, and the glass has no hydrogen or pores, so a deposited film may be denser or lighter. This composition may crystallise or unmix when it is really melted.", "check_against_measurements": "None of these values has been checked against measurements.", "atoms_in_the_cell": {"Al": 11, "O": 53, "Si": 12, "Ta": 5}, "shows_crystalline_order": false, "formation_energy_ev_per_atom": -2.975, "r2scan_gap_ev": 2.957, "hse06_gap_ev": 4.135, "relaxation": {"converged": true, "steps": 9, "energy_change_ev": -0.257, "largest_force_left_ev_per_angstrom": 0.014}, "structure_from_the_learned_potential": {"cubic_cell_side_angstrom": 10.508, "positions_angstrom": {"Al": [[1.007, 8.811, 2.35], [8.077, 8.681, 8.365], [9.552, 8.359, 5.415], [7.934, 1.629, 0.326], [5.088, 1.36, 3.764], [1.391, 4.057, 3.238], [7.442, 6.594, 6.02], [4.264, 8.255, 10.453], [8.792, 4.608, 1.744], [10.171, 2.192, 1.789], [5.754, 4.884, 3.163]], "O": [[6.135, 0.16, 3.099], [0.375, 9.22, 0.768], [10.101, 8.37, 3.371], [3.413, 9.638, 9.878], [3.326, 0.777, 7.77], [3.138, 1.833, 10.036], [2.391, 4.777, 1.899], [1.701, 10.372, 2.985], [10.334, 3.965, 2.478], [5.356, 8.845, 1.138], [4.429, 5.951, 2.975], [1.693, 5.039, 4.632], [9.758, 10.081, 5.513], [6.728, 2.71, 10.149], [3.581, 6.754, 0.531], [9.377, 3.042, 8.498], [7.861, 5.329, 7.497], [9.996, 1.245, 3.263], [4.566, 7.498, 8.728], [9.678, 5.029, 5.582], [9.289, 9.658, 9.104], [6.811, 4.648, 1.706], [8.563, 2.877, 1.399], [2.013, 0.144, 5.642], [8.86, 6.278, 2.161], [8.219, 7.374, 4.54], [2.104, 7.448, 2.548], [5.778, 6.998, 6.691], [5.531, 3.215, 4.088], [0.543, 7.54, 5.876], [3.457, 4.488, 9.16], [7.763, 7.289, 9.376], [4.59, 3.842, 0.87], [7.643, 8.646, 2.306], [8.964, 5.032, 10.018], [1.522, 2.167, 1.479], [4.138, 9.132, 6.563], [0.254, 5.001, 7.862], [6.632, 5.257, 4.806], [2.776, 5.971, 7.004], [5.097, 4.263, 6.73], [3.861, 1.517, 2.536], [1.797, 2.385, 3.916], [4.51, 0.978, 5.355], [1.15, 0.282, 9.251], [9.72, 1.099, 0.299], [6.235, 5.149, 9.596], [10.264, 2.324, 5.958], [0.933, 3.945, 10.177], [8.496, 7.898, 6.824], [7.405, 3.017, 6.049], [7.166, 0.178, 0.709], [6.453, 9.306, 7.984]], "Si": [[8.676, 7.633, 2.961], [7.716, 5.749, 9.098], [3.516, 0.144, 6.292], [6.516, 9.736, 1.816], [3.149, 6.327, 2.028], [6.108, 3.849, 5.526], [6.082, 3.994, 0.314], [10.383, 10.233, 10.122], [2.3, 1.351, 2.694], [10.224, 4.247, 9.209], [5.264, 8.388, 7.462], [2.766, 0.436, 9.251]], "Ta": [[9.094, 3.615, 6.668], [0.389, 0.868, 4.869], [0.976, 5.803, 6.151], [4.319, 5.573, 7.921], [2.778, 3.511, 0.216]]}}, "structure_relaxed_by_dft": {"cubic_cell_side_angstrom": 10.508, "positions_angstrom": {"Al": [[1.014, 8.823, 2.374], [8.07, 8.701, 8.391], [9.52, 8.357, 5.397], [7.94, 1.598, 0.338], [5.107, 1.312, 3.766], [1.396, 4.055, 3.233], [7.42, 6.631, 6.036], [4.255, 8.269, 10.478], [8.782, 4.571, 1.815], [10.185, 2.184, 1.783], [5.741, 4.882, 3.188]], "O": [[6.184, 0.17, 3.075], [0.445, 9.257, 0.782], [10.087, 8.356, 3.371], [3.418, 9.666, 9.897], [3.364, 0.795, 7.773], [3.129, 1.882, 9.984], [2.382, 4.784, 1.887], [1.66, 10.415, 3.068], [10.338, 3.95, 2.5], [5.335, 8.84, 1.175], [4.411, 5.928, 2.993], [1.69, 5.11, 4.583], [9.784, 10.068, 5.472], [6.73, 2.679, 10.174], [3.577, 6.772, 0.561], [9.353, 3.011, 8.483], [7.88, 5.332, 7.469], [9.978, 1.269, 3.273], [4.541, 7.485, 8.733], [9.716, 5.008, 5.539], [9.315, 9.647, 9.108], [6.789, 4.602, 1.733], [8.574, 2.864, 1.402], [2.012, 0.178, 5.686], [8.838, 6.236, 2.207], [8.197, 7.378, 4.542], [2.122, 7.467, 2.588], [5.758, 6.994, 6.723], [5.529, 3.211, 4.116], [0.519, 7.505, 5.846], [3.43, 4.566, 9.148], [7.731, 7.288, 9.36], [4.577, 3.824, 0.807], [7.655, 8.63, 2.278], [8.99, 5.053, 9.961], [1.555, 2.169, 1.482], [4.124, 9.133, 6.592], [0.214, 4.93, 7.795], [6.628, 5.267, 4.815], [2.777, 5.987, 6.976], [5.091, 4.28, 6.742], [3.869, 1.487, 2.549], [1.808, 2.411, 3.933], [4.534, 0.949, 5.356], [1.157, 0.307, 9.238], [9.731, 1.089, 0.315], [6.26, 5.139, 9.601], [10.242, 2.318, 5.941], [0.927, 3.907, 10.127], [8.485, 7.924, 6.827], [7.403, 3.032, 6.056], [7.186, 0.122, 0.648], [6.441, 9.307, 8.013]], "Si": [[8.664, 7.624, 2.959], [7.725, 5.754, 9.073], [3.522, 0.143, 6.298], [6.529, 9.725, 1.796], [3.147, 6.346, 2.049], [6.108, 3.862, 5.541], [6.102, 3.982, 0.303], [10.41, 10.233, 10.125], [2.312, 1.37, 2.732], [10.205, 4.22, 9.179], [5.257, 8.401, 7.48], [2.767, 0.436, 9.229]], "Ta": [[9.113, 3.617, 6.658], [0.389, 0.86, 4.845], [0.975, 5.795, 6.113], [4.305, 5.617, 7.906], [2.773, 3.519, 0.208]]}}, "run_times": ["a learned potential's quench at 7 K/ps in LAMMPS, 4 melts to a run, 4 runs (400 to 401 atoms): 3,946 to 4,149 s each on 4 vCPUs (AMD EPYC).", "a learned potential's quench of 6 small cells in LAMMPS (81 atoms): 197 s on 4 vCPUs (AMD EPYC).", "r²SCAN relaxation, 6 runs (81 to 83 atoms): 35 to 83 s each on 16 vCPUs (AMD EPYC, Intel Xeon).", "r²SCAN single point, 6 runs (81 to 83 atoms): 5 to 13 s each on 16 vCPUs (AMD EPYC, Intel Xeon).", "HSE06 single point, 6 runs (81 to 83 atoms): 11 to 28 s each on 16 vCPUs (AMD EPYC)."]}